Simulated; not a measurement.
{"formula": "Sr3Sc2MoO9", "space_group": "C2/m", "property": "band gap", "method": {"name": "HSE06, without phonons or spin–orbit coupling, but for the values that name the coupling", "program": "dft", "known_error": "In our tests on 25 oxides of early transition metals to which it gave 2 to 4 eV, HSE06 missed the measured gap, mostly an edge of absorption, by 0.4 eV on average, and was usually too wide."}, "notes": ["Coordinates of k are in the reciprocal axes of the conventional cell."], "values": {"band_gap_eV": 3.15, "gap_type": "direct", "valence_top_at": "zone-boundary point k = (1, 0, 0)", "conduction_bottom_at": "zone-boundary point k = (1, 0, 0)", "least_direct_gap_eV": 3.15, "band_gap_with_spin_orbit_eV": 3.14}, "structure": {"cell": {"a": 17.886, "b": 8.141, "c": 5.652, "beta": 108.36}, "sites": [["Sr", "4g", 0, 0.2378, 0], ["Sr", "8j", 0.1607, 0.243, 0.6675], ["Sc", "2c", 0, 0, 0.5], ["Sc", "2d", 0, 0.5, 0.5], ["Sc", "4i", 0.1664, 0, 0.1705], ["Mo", "4i", 0.3331, 0, 0.829], ["O", "4h", 0, 0.2542, 0.5], ["O", "4i", 0.0721, 0, 0.8703], ["O", "4i", 0.1033, 0, 0.4004], ["O", "4i", 0.2409, 0, 0.9312], ["O", "4i", 0.2743, 0, 0.484], ["O", "4i", 0.3978, 0, 0.1746], ["O", "4i", 0.4278, 0, 0.7395], ["O", "8j", 0.1705, 0.2631, 0.1709]], "relaxed_in": "r²SCAN", "starting_structure": "a guess, made by putting other elements into another crystal's structure, and relaxing or resizing it with learned potentials"}, "ground_state": {"method": "r²SCAN", "program": "dft", "energy_above_hull_meV_per_atom": 0, "band_gap_eV": 2.23, "magnetic_order": "none"}, "notes_on_the_results": {"notes": ["The conduction bands are as low at a point near k = (1, 0.28, 0), to within 0.01 eV.", "The gap with spin–orbit coupling is HSE06's, less the 0.01 eV that the coupling takes from the gap in r²SCAN on this structure."]}, "run_times": {"this_property": ["HSE06 single point with band energies (30 atoms, 30 k-points, bands at 8 k-points): 59 s on 16 vCPUs (AMD EPYC).", "r²SCAN+SOC single point with band energies (30 atoms, 24 k-points, with a search for the band edges over many further k-points): 39 s on 16 vCPUs (AMD EPYC).", "Together these used 26 vCPU-minutes.", "Of these, the runs added for a study of the band edges with spin–orbit coupling (methods run: r²SCAN+SOC) used 10 vCPU-minutes.", "A calculation may also rest on runs that weren't added for it."]}}